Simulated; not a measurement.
{"reaction": "RhCl(CO)2 + N2H4 → Rh(NH2)2Cl(CO)2", "what": "Oxidative addition in the gas: the metal inserts into the N–NH2 bond of N2H4.", "about": "One reaction of two uncharged molecules in the gas. The first is a precursor for atomic layer or chemical vapour deposition, a fragment of one or the product of its earlier exchanges, and the other a co-reactant, etchant, by-product or radical that it may meet. Such reactions run where doses overlap, and are only analogues of those on a surface. The reaction was listed by rule, so the same pair may react faster in another way, and its molecules may never have been made. Each is taken as a monomer, though some, such as BH3 and many of Al's, dimerise. Formulas show which atoms are joined, and no multiple bonds.", "method": {"program": "PySCF 2.15.1, in Gaussian basis sets with density fitting. Elements beyond Kr have scalar-relativistic core potentials, and lighter ones no relativity.", "search": "The learned potential OrbMol-v2 searched each molecule's shapes, conformers and spins. It sought the path from random guesses with the bonds half made, and by drawing the free molecules together, and followed each saddle down on both sides. Isomers of one complex are taken to interconvert freely.", "structures": "The lowest few forms of each molecule and the lowest path's saddles were relaxed in ωB97X-D3(BJ), in def2-TZVP with def2-SVP on C and H. So were that path's intermediates, and the reactants' complex and the deepest one where the potential binds them by over 34 kJ/mol, in one whole spin. That functional also gave the harmonic vibrations (by finite differences), the dipoles, the Mayer bond orders and the Hirshfeld charges, whose free atoms are spherical, spin-restricted Hartree–Fock ones.", "energies": "Single points on those structures in def2-TZVPD, with no counterpoise correction. ωB97M-V is the main method, and each molecule has the spin that is lowest in it. Open shells are unrestricted, and so is a singlet saddle, pair's complex or molecule with a partly filled d shell, where ωB97X-D3(BJ) finds that lower. Those states were tested for stability only in that functional, from which the others start. The d⁰ molecules of Cr, Ru and Os were tested too, unless a doubt says otherwise, but are taken as open shells only where all four functionals prefer that by 8 kJ/mol or more, since exact exchange favours it. Other singlet molecules are restricted and untested. r²SCAN has no exact exchange, and usually puts barriers too low. Spin–orbit coupling is left out, but for the levels of free O, OH and halogen atoms, which are from separate first-order PBE0 runs in our DFT code.", "CCSD(T)": "On restricted Hartree–Fock orbitals with a frozen core, in def2-TZVPP, plus MP2's change on going to def2-QZVPP. It isn't extrapolated to a complete basis. Transition metals' outer s and p shells, and the d shells of Ga to Br and In to I, are correlated in these valence bases with no counterpoise correction, which overbinds their saddles and complexes (by up to 26 kJ/mol, or 39%, in a few tests in MP2).", "thermal_terms": "Ideal gases at 1 bar, of rigid rotors with unscaled harmonic vibrations, each in one conformer. The entropy of modes under about 100 cm⁻¹ is damped by Grimme's formula. All the methods share these terms.", "rates": "Transition-state theory from the free reactants over each saddle, with Eckart's tunnelling. That is in series with their meeting, as hard spheres 5 Å across, and with the products' parting, by detailed balance with such a meeting (or for a single product, with its falling apart at kT/h). They're forward rates, in the limit of high pressure, with any complex in a steady state. An error of 10 kJ/mol changes one eightfold at 300 °C. The shared entropies' error can be tenfold too, and isn't in the spread."}, "known_errors": ["Against measurements on small molecules, ωB97M-V missed three of our five marks. Its reaction enthalpies are off by 7 kJ/mol on average (8%) in 27 cases with no transition metal, which passed, and by 20 (24%) in 14 with one, which missed. Its 16 rates of abstraction are off threefold on average, which passed. Its 12 other rates are off twentyfold, and their changes between like cases by 106%, which missed. The worst are its only two of transition metals: Ti(NMe2)4 with NH3 is ten million times too slow, for no known reason, and Fe(CO)4 with H2, which changes spin, 20,000 times too fast. Its 20 activation energies are off by 7 kJ/mol (42%), which missed. In that order CCSD(T), which lacks that Ti case, is off by 6%, 16%, elevenfold, eightfold and 21%. Four more cases have no calculated rate. Nearly all the rates are of silanes and germanes, and none is of Mo, W, Ru, Rh or Ir, nor of an exchange between centres, a silylation, an addition to an oxo or a transfer of O.", "In 47 random cases with a rate, most of them small, a separate search from other random starts gave one over ten times higher in 1 (2%), by 300,000 times, and over ten times lower in 2.", "DFT refines only the potential's lowest saddle for a stage, unless that fails. "], "molecules": {"RhCl(CO)2": {"spin": "singlet", "charges_e": ["Rh +0.27"], "dipole_D": 3.4, "symmetry_number": 1}, "N2H4": {"spin": "singlet", "reacting_bonds": ["N–N 1.42 Å, order 1.08"], "charges_e": ["N -0.23"], "dipole_D": 2.04, "symmetry_number": 2}, "Rh(NH2)2Cl(CO)2": {"spin": "singlet", "reacting_bonds": ["Rh–N 2.01 Å, order 1.05", "Rh–N 1.92 Å, order 1.04"], "charges_e": ["Rh +0.44"], "dipole_D": 3.41, "symmetry_number": 1}}, "the_parted_bond_in_the_product": "N–N 3.11 Å, order 0.07", "reaction_enthalpy_at_298_K_kJ_mol": {"ωB97M-V": -32.2, "PW6B95-D3(BJ)": -27.6, "PBE0-D3(BJ)": -26.8, "r²SCAN-D4": -66.2, "CCSD(T)": -50.3, "range": "39.4 kJ/mol, 97% of their mean size", "signs": "agree"}, "of_which_zero_point_kJ_mol": -1.5, "reaction_entropy_at_298_K_J_mol_K": -161.7, "ωB97M-V_reaction_free_energy_at_1_bar_kJ_mol": {"100 °C": 28.2, "200 °C": 44.1, "300 °C": 59.6, "400 °C": 74.8}, "paths": [{"whole_spin": "singlet", "tries": 256, "path": "The lowest found. A lower one may exist.", "stages": [{"saddle_between": "the reactants' complex and the product, by descents in DFT", "imaginary_mode_cm-1": "668i", "enthalpy_over_the_free_reactants_at_298_K_kJ_mol": {"ωB97M-V": 66.5, "PW6B95-D3(BJ)": 57.7, "PBE0-D3(BJ)": 57.1, "r²SCAN-D4": 11.7, "CCSD(T)": 31.5, "range": "54.8 kJ/mol, 122% of their mean size", "signs": "agree"}, "of_which_zero_point_kJ_mol": -3.8, "entropy_at_298_K_J_mol_K": -174.8, "parting": ["N–N 2.05 Å, order 0.55"], "forming": ["Rh–N 1.98 Å, order 0.67", "Rh–N 2.21 Å, order 0.56"], "charge_on_the_first_reactants_atoms_e": -0.02, "spin_on_them": -0.42, "structure_Å": "Rh 0.00 0.00 0.00; C 1.33 0.10 1.36; O 2.10 0.18 2.20; C 1.22 -0.47 -1.36; O 1.94 -0.75 -2.19; Cl -1.58 0.35 1.69; N -1.55 0.00 -1.23; H -2.47 0.10 -0.81; H -1.57 0.00 -2.24; N -0.76 1.87 -0.92; H -1.60 2.17 -0.42; H -0.90 2.06 -1.90"}], "lowest_complexes_found": [{"what": "the reactants' complex", "enthalpy_over_the_free_reactants_at_298_K_kJ_mol": {"ωB97M-V": -159.7, "PW6B95-D3(BJ)": -152.2, "PBE0-D3(BJ)": -157.4, "r²SCAN-D4": -161.8, "range": "9.6 kJ/mol, 6% of their mean size", "signs": "agree"}, "entropy_at_298_K_J_mol_K": -166.9, "parting": ["N–N 1.44 Å, order 1.08"], "forming": ["Rh–N 2.97 Å, order 0.03", "Rh–N 2.13 Å, order 0.41"], "charge_on_the_first_reactants_atoms_e": -0.21}]}], "rates": {"°C": [100, 200, 300, 400], "log10_rate_constant_cm3_per_molecule_and_s": {"ωB97M-V": [-24.7, -22.6, -21.1, -20.0], "PW6B95-D3(BJ)": [-23.5, -21.6, -20.3, -19.4], "PBE0-D3(BJ)": [-23.4, -21.5, -20.3, -19.3], "r²SCAN-D4": [-17.1, -16.5, -16.1, -15.8], "CCSD(T)": [-19.8, -18.7, -17.9, -17.3], "range": [7.6, 6.1, 5.0, 4.2]}, "ωB97M-V_log10_chance_per_collision": [-15.3, -13.2, -11.8, -10.8], "ωB97M-V_limited_at_300_°C_by": "a saddle", "ωB97M-V_tunnelling_factor_at_the_highest_saddle": [1.3, 1.2, 1.1, 1.1]}, "doubts": ["A single product has to lose its energy in collisions, so at a reactor's low pressure the rate can be far lower, or the product may fall apart in another way.", "Some of these results are doubtful; see the notes after them."], "notes_on_the_results": {"doubts": ["The singlet saddle mixes spins (⟨S²⟩ is 0.27 in ωB97M-V, for 0), so one determinant describes it poorly, and nothing was projected out.", "At 100 °C and 1 bar a complex's free energy in ωB97M-V is 97 kJ/mol under both the free reactants' and the products'. So once collisions have cooled it the pair can be held there, and the products may come far more slowly than this rate, which counts only free reactants."]}, "run_times": ["search over shapes, conformers and spins, with the learned potential OrbMol-v2, 3 runs (6 to 12 atoms): 16 to 56 s each on 4 vCPUs (AMD EPYC, Intel Xeon).", "ωB97X-D3(BJ) relaxations and vibrations, and single points in four functionals, in PySCF, 3 runs (6 to 12 atoms): 562 to 1,873 s each on 16 vCPUs (AMD EPYC).", "ωB97X-D3(BJ) relaxations and vibrations, and single points in four functionals, in PySCF (6 atoms): 35 s on 4 vCPUs (AMD EPYC).", "search for a reaction's path, with the learned potential OrbMol-v2, 3 runs (12 atoms): 216 to 532 s each on 16 vCPUs (AMD EPYC).", "ωB97X-D3(BJ) saddle search and vibrations, and single points in four functionals, in PySCF (12 atoms): 3,820 s on 8 vCPUs (AMD EPYC).", "ωB97X-D3(BJ) relaxation of a complex, its vibrations, and single points in four functionals, in PySCF (12 atoms): 680 s on 8 vCPUs (AMD EPYC).", "CCSD(T) in a triple-zeta basis, and MP2 in that and a quadruple-zeta one, in PySCF, 2 runs (12 atoms): 1,840 to 5,101 s each on 16 vCPUs (AMD EPYC).", "CCSD(T) in a triple-zeta basis, and MP2 in that and a quadruple-zeta one, in PySCF (6 atoms): 564 s on 8 vCPUs (AMD EPYC).", "CCSD(T) in a triple-zeta basis, and MP2 in that and a quadruple-zeta one, in PySCF (6 atoms): 22 s on 4 vCPUs (AMD EPYC)."]}